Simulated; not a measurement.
{"film": "amorphous In–Zn oxide (In:Zn = 2:1)", "defect": "an added N₂ molecule", "series": "N₂ molecules in amorphous In–Zn oxide (In:Zn = 2:1), from site to site", "method": "Plane-wave PAW DFT in our DFT code, at the one k-point (¼, ¼, ¼) and at the film's own fixed lattice. r²SCAN found the structures, with the middle of a smooth cutoff at 330 eV in the searches and then at 540 eV. HSE06, DD-PBE0 and HISS are single points at those structures, at 510 eV. DD-PBE0 has 1/ε∞ = 0.246 of exact exchange, by the film's calculated ε∞, and HISS is a double range-separated hybrid. An even number of electrons was relaxed without spin, and then tested for a lower magnetic state in r²SCAN, but not in the hybrids. \"HSE06, relaxed\" is no single point, but has each structure converged again in HSE06. At each charge DFT relaxed starting structures about the site. Where a first round of those gave a form of the wanted sort, with an even number of electrons, a learned potential proposed more. The lowest form of that sort was taken, which needn't be the lowest in the cell. Where hops were searched, it then settled, step by step, into any lower minimum that it reaches with its charge kept, either over less than 0.2 eV or, if that minimum is no hop away, by a way no higher than its lowest hop. The film wasn't annealed about it. Only whole, neutral N₂ was searched. The first starts lay within about 3.5 Å of the chosen O, and were followed wherever they relaxed to. No dispersion correction was added, which would lower a molecule's energy in the film. Its turning and rattling are treated as harmonic vibrations, which is crude in a wide void. A formation energy counts from the free molecule at rest. The edges are from a 2×2×2 mesh through Γ. Electrons that spread over more than a quarter of the atoms are the band's, and give no value. Atoms' charges and spins, lengths and harmonic wavenumbers are r²SCAN's, the last with all but the defect's own atoms held. A free energy adds the ideal gases, those atoms' modes and an O₂'s spin states, less the chosen O's three modes for each O of the film that those atoms include or replace, and no other change in the film's vibrations or edges. To see whether the glass itself had relaxed, each of r²SCAN's forms was undone and relaxed, which can miss a gain. A form one hop away wasn't, and may include one. It's the end of a hop that was recorded, and others may end lower. In, Ga and Zn count as bonded to O, F or N within 2.65, 2.35 and 2.5 Å, and to Cl within 0.35 more. Two anions are bonded within 2.1 Å, or 2.3 with Cl. A metal's count of O leaves out an added O₂. Its bond to O is broken or made if it passes that length by 0.15 Å on both sides. Coordinates are in Å from the middle of the defect's anions, or from the O that has most of a lone hole, as are a form's distances to the chosen site and to other forms. The film's change leaves out any atom that is added or taken out, with its bonds.", "film's_making": "The film is modelled by 8 cubic, periodic and stoichiometric cells of 168 atoms, with no surface and no hydrogen of their own. A learned potential cooled each from a melt, at 30 K/ps from 1,900 to 700 K, at no pressure. Most compositions were cooled more slowly, but those like this one then tend to crystallise. r²SCAN relaxed the cells to zero pressure, though a cube keeps a shear stress of about 1 GPa, and aged them: it put a vacancy (neutral, and +2) or a proton at each O, or a hydride beside each metal atom, relaxed, undid that and relaxed again, and kept any form that was over 0.04 eV lower with no O–O or metal–metal bond. A wider search can still find lower ones. A sputtered or ALD film isn't made so, and its structure may differ.", "known_errors": "At 30 sites of ten such defects in three compositions, r²SCAN's search was repeated with up to twice the starts and other random shakes. Of their 55 forms, 51 kept their energy within 0.05 eV. The other four differed by 0.3 to 0.5 eV (20 to 35% of r²SCAN's mean gap), two each way, so a search can miss a lower form. In cells four times as large, relaxed again in r²SCAN at the lower cutoff and with no new search, 55 formation energies moved by 0.13 eV, and 39 levels by 0.12 (root mean squares; both about 9% of that gap). Those of charged added O, of two holes and of two trapped electrons moved by up to 0.5. At the same structures, 16 r²SCAN levels differed in VASP by 0.04 eV, and 47 formation energies by 0.08 (root mean squares; 3 and 6% of that gap).", "lab_check": "No energy or level of this defect in an amorphous film was compared with a measurement, so those and their trends with composition are unchecked.", "cell": {"atoms": "In48 Zn24 O96", "side_Å": 13.08, "film's_density_g/cm³": 6.48}, "site": "cell 8, site 117, an O that was chosen beside its cell's widest void", "cell's_gap_eV": {"r²SCAN": 0.83, "HSE06": 1.89, "DD-PBE0": 2.54, "HISS": 2.77, "HSE06, relaxed": 1.99}, "charges": [{"charge": "0", "starting_structures": "27", "it_is": "an N₂ molecule", "bonds": ["N–N at 1.092 Å"], "its_anions": [{"atom": "N", "its_metals_(and_how_many_O_each_has)": "none", "Bader_charge_e": -0.06}, {"atom": "N", "its_metals_(and_how_many_O_each_has)": "none", "Bader_charge_e": -0.05}], "from_the_chosen_site_Å": 2.07, "film's_change": {"furthest_move": "In by 1.44 Å", "move_over_0.5_Å": "1 In, 1 Zn and 1 O", "bonds_broken": "1 In–O and 1 Zn–O", "bonds_made": "4 In–O"}, "atoms_within_3.5_Å_xyz": "N 0.49 -0.09 -0.22; N -0.49 0.09 0.22; O -1.81 -0.62 -1.76; O 1.02 2.26 1.05; O 1.81 -0.97 1.97; Zn 1.26 0.84 2.44; O 0.82 -2.39 -1.52; O -1.68 -2.36 0.76; O 1.34 1.71 -2.08; In 2.51 1.80 -0.27; In 2.46 -1.95 0.00; O -1.99 2.41 -0.33; O -0.64 0.69 3.02; In -1.86 2.02 1.71; In -1.59 -1.17 2.64; O 3.22 -0.21 -1.05; In -2.21 1.31 -2.25; O -3.05 0.10 1.56; In -3.33 -0.99 -0.32; In -0.52 -1.77 -2.97", "its_own_atoms'_wavenumbers_cm⁻¹": [2401, 266, 212, 204, 177, 166], "formation_energy_eV": {"r²SCAN": 1.36, "HSE06": 1.88, "DD-PBE0": 1.85, "HISS": 1.84}, "to_add_for_a_free_energy_eV": {"against": "1 bar of N₂"}}], "notes": ["At charge 0, relaxing in HSE06 led to another structure, with a move of 0.6 Å, so that has no value.", "At charge 0, the film doesn't go back once the defect is undone, but in r²SCAN stays 0.24 eV over where it began."], "note_on_the_runs": "A run of rough relaxations has up to four, with the time of all and the steps of the longest.", "run_times": ["rough r²SCAN relaxations of a search, in our DFT code, 9 runs (168 to 170 atoms): 63 to 1,003 s each on 4 vCPUs (AMD EPYC, Intel Xeon).", "relaxations with a learned potential, and not DFT (170 atoms): 11 s on one shared H100.", "r²SCAN relaxation and single point, in our DFT code, 3 runs (168 to 170 atoms): 218 to 264 s each on 8 vCPUs (AMD EPYC).", "single points in HSE06, DD-PBE0, HISS, with the search for lower states, in our DFT code (170 atoms): 45 s on one H100.", "HSE06 relaxation and single point, in our DFT code (170 atoms): 26 s on one H100.", "r²SCAN force constants by finite differences, in our DFT code, 2 runs (168 to 170 atoms): 314 to 392 s each on 8 vCPUs (AMD EPYC).", "the molecule N₂ in each method, with its modes, in our DFT code (2 atoms): 221 s on 8 vCPUs (AMD EPYC 9755).", "single points in HSE06, DD-PBE0, HISS, with the search for lower states, in our DFT code (168 atoms): 52 s on one H200.", "HSE06 relaxation and single point, in our DFT code (168 atoms): 20 s on one H200.", "single points in r²SCAN, HSE06, DD-PBE0, HISS, with the search for lower states, in our DFT code (168 atoms): 125 s on one H200.", "single points in HSE06, with the search for lower states, in our DFT code (168 atoms): 38 s on one H200."]}